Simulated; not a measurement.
{"formula": "Ce2AgO2Se2", "space_group": "P-4m2", "property": "a calculation that gave no result", "of": {"calculation": "small strains"}, "method": {"name": "small strains, for the crystal as relaxed in r²SCAN", "program": "The DFT code for the ground state"}, "notes": ["The remaining notes are on the crystal's structure and ground state.", "r²SCAN leaves the 4f electron of trivalent Ce at the Fermi level, which can make an insulator a metal. A partly filled 4f shell has several states in r²SCAN, and a calculation can end in one that is up to 0.1 eV per atom above the lowest.", "r²SCAN can give a metal moments that are too large, or that the real one lacks, and can choose the wrong order."], "caution": "The crystal's structure or ground state is in some doubt; see the notes after the results.", "structure": {"cell": {"a": 3.924, "c": 9.109}, "sites": [["Ag", "1a", 0, 0, 0], ["Ce", "2g", 0, 0.5, 0.361], ["O", "1c", 0.5, 0.5, 0.5], ["O", "1d", 0, 0, 0.5], ["Se", "2g", 0, 0.5, 0.8023]], "relaxed_in": "r²SCAN", "starting_structure": "a guess, made by putting other elements into another crystal's structure, and relaxing or resizing it with learned potentials"}, "ground_state": {"method": "r²SCAN", "program": "dft", "energy_above_hull_meV_per_atom": 0, "magnetic_order": "ferromagnetic", "kind_of_order_is_decided_in_this_method": false}, "notes_on_the_results": {"notes": ["A strained cell's electrons did not reach self-consistency.", "The remaining notes are on the crystal's structure and ground state.", "The magnetic order is undecided, since an order that lay near or below parallel spins in rougher runs has no final run on this structure.", "A distortion to a lower symmetry shifts atoms by up to 0.02 Å, which is averaged out in the structure that is given."]}, "run_times": {"this_calculation": ["r²SCAN relaxation in a fixed cell for the elastic constants, 4 runs (28 atoms, 6×6×6 k-mesh, spin-polarised): from 39 min to 91 min (both of those: 8 steps) on 16 vCPUs, summing to 4.1 h.", "r²SCAN relaxation in a fixed cell for the elastic constants, with its SCF unconverged, 8 runs (28 atoms, 6×6×6 k-mesh, spin-polarised): 29 to 98 min each on 16 vCPUs, summing to 9.0 h.", "Together these used 211 vCPU-hours."]}}